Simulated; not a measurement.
{"formula": "CuAlGeS4", "space_group": "I-4", "property": "band gap", "method": {"name": "HSE06, without phonons or spin–orbit coupling, but for the values that name the coupling", "program": "dft", "known_error": "In our tests on 80 compounds of Cu or Ag, HSE06 missed the measured gap by 0.35 eV on average, and was usually too narrow."}, "notes": ["Coordinates of k are in the reciprocal axes of the conventional cell."], "values": {"band_gap_eV": 2.94, "gap_type": "indirect", "valence_top_at": "Γ", "conduction_bottom_at": "zone-boundary point k = (0.5, 0.5, 0)", "least_direct_gap_eV": 3.03, "least_direct_gap_at": "Γ", "band_gap_with_spin_orbit_eV": 2.92}, "structure": {"cell": {"a": 5.255, "c": 10.185}, "sites": [["Cu", "2a", 0, 0, 0], ["Al", "2c", 0, 0.5, 0.25], ["Ge", "2b", 0, 0, 0.5], ["S", "8g", 0.2391, 0.2496, 0.6287]], "relaxed_in": "r²SCAN", "starting_structure": "a guess, made by putting other elements into another crystal's structure, and relaxing or resizing it with learned potentials"}, "ground_state": {"method": "r²SCAN", "program": "dft", "energy_above_hull_meV_per_atom": 3, "band_gap_eV": 2.02, "magnetic_order": "none"}, "notes_on_the_results": {"notes": ["The gap with spin–orbit coupling is HSE06's, less the 0.02 eV that the coupling takes from the gap in r²SCAN on this structure."]}, "run_times": {"this_property": ["HSE06 single point with band energies (7 atoms, 75 k-points, bands at 7 k-points): 21 s on 16 vCPUs (AMD EPYC).", "r²SCAN+SOC single point with band energies (7 atoms, 75 k-points, with a search for the band edges over many further k-points): 16 s on 16 vCPUs (AMD EPYC).", "Together these used 9.9 vCPU-minutes.", "Of these, the runs added for a study of the band edges with spin–orbit coupling (methods run: r²SCAN+SOC) used 4.3 vCPU-minutes.", "A calculation may also rest on runs that weren't added for it."]}}